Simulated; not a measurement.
{"formula": "Au3P", "space_group": "Pmmn", "property": "Bader charges", "method": {"name": "r²SCAN, with Bader's analysis of the density", "program": "our DFT code", "known_error": "In our tests on over 100 crystals, our DFT code's and VASP's mean charges of an element differed by 0.01 e in the median, and by about 0.3 e at most, in perchlorates, where our DFT code's match a calculation with all the electrons."}, "notes": ["A Bader charge is not an oxidation state: in a salt it's usually smaller, and in an alloy it also counts how the atoms share the space.", "Our own script averages the atoms' charges, and gives any maximum of the density on a bond between two like atoms of a non-metal or metalloid to those atoms.", "Electrons between the atoms, as in an electride, count as an atom's unless the density has a maximum there.", "The values leave out spin–orbit coupling."], "caution": "The crystal's structure or ground state is in some doubt; see the notes after the results.", "structure": {"origin_choice": 2, "cell": {"a": 2.992, "b": 8.14, "c": 6.061}, "sites": [["Au", "2a", 0.25, 0.25, 0.2419], ["Au", "4e", 0.25, 0.061, 0.6762], ["P", "2b", 0.25, 0.75, 0.1053]], "relaxed_in": "r²SCAN", "starting_structure": "a guess, made by putting other elements into a known structure and scaling its cell"}, "values": {"mean_charges_e": {"Au": -0.04, "P": 0.11}, "mean_basin_volumes_Å3": {"Au": 19.5, "P": 15.4}}, "ground_state": {"method": "r²SCAN", "program": "our DFT code", "energy_above_hull_meV_per_atom": 264, "magnetic_order": "none"}, "notes_on_the_results": {"notes": ["The remaining notes are on the crystal's structure and ground state.", "The crystal's relaxation moved far from the starting structure.", "Started from a learned potential's guess instead, DFT relaxes the crystal into another form, with space group Pmmn and 20.15 Å³ per atom, which is 4 meV per atom lower."]}, "run_times": {"this_property": ["Our DFT code, r²SCAN single point with Bader charges (8 atoms, 576 k-points): 28 s on 4 vCPUs (AMD EPYC)."]}}